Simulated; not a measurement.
{"title": "Ordered monolayers of R–OH (R = 1H,1H,2H,2H-perfluorodecyl) on bare Au(111)", "method": "Plane-wave PAW DFT in VASP 6.6.1, at 0 K with no vibrations. rev-vdW-DF2 relaxed the structures, and r²SCAN+rVV10, optB88-vdW and BEEF-vdW are single points on those. The three vdW-DFs use VASP's recommended PAW datasets at 500 eV, and r²SCAN+rVV10 harder ones at 600 eV. The single points have real-space projectors, a dipole correction and on a metal a finer mesh of k-points than the relaxations. Smearing is Gaussian, of 0.15 eV on a metal and otherwise 0.03, and energies are extrapolated to none. At each density, rigid molecules with extended chains were packed from random starts, the learned potential PET-MAD-S with D3 relaxed and varied the best of those, and DFT relaxed the lowest few. The free molecule is the lowest of up to four conformers, with its chain extended.", "known_errors": "This kind of calculation missed our marks against measured monolayers, each of which was compared at its measured density, or else at the one with the lowest energy per molecule. For 33 layers the change of work function was off by 0.5 to 0.6 eV (69 to 87%, by the functional), mostly too negative, which is about as poor as guessing one value. Only 8 of those were measured from a clean face, and there rev-vdW-DF2 was off by 0.4 eV (56%). The tilts of 22 were off by 23° (109%), mostly too large. The thicknesses of 13 were off by 18%, and the densities of 18 by 19%, both mostly too small. The energies are unchecked. A second, harder search of 55 random layers found a packing over 0.1 eV lower for 3 of them, by up to 0.3 eV (16%). It moved their changes of work function, which depend strongly on the packing, by about 0.14 eV (12%) on average, and by up to 1.6 eV. Finer k-points moved 16 layers' energies by at most 0.02 eV (0.3% on average). The layer is a perfect crystal with at most three molecules in its cell, on a flat face. So small a cell can space the heads unevenly, which overstates a layer's crowding. A real layer has disordered chains, domains and pinholes, and may rebuild the face, as thiolates do on Cu, Ag and Au by binding adatoms. The search started from the stated form of the head, with acidic protons free to move, so another form may be lower. No barrier to forming the layer, or to its falling apart, was calculated. The energies leave out the entropy that a gas loses on binding, and any solvent, so they don't by themselves say which density forms. ", "face": {"name": "bare Au(111)", "made": "The slab was cut from the bulk crystal, with 4 atomic layers. The lowest 2 are held at the bulk's places. It keeps the lattice constants of r²SCAN+rVV10, and was relaxed again in each layer's own cell.", "caveat": "The slab lacks the real face's herringbone reconstruction."}, "molecule": {"formula": "C₁₀H₅F₁₇O", "smiles": "OCCC(F)(F)C(F)(F)C(F)(F)C(F)(F)C(F)(F)C(F)(F)C(F)(F)C(F)(F)F", "R": "1H,1H,2H,2H-perfluorodecyl"}, "equation": "R–OH → RO* + ½ H₂", "notation": "* marks what is on the face, and a negative energy is downhill from the clean face and the gas. A tilt is from the face's normal, and the thickness runs from the clean face's highest atom to each molecule's highest, both other than H, and is averaged over the cell's molecules. The change of work function is that of the vacuum level over the face, against that under the slab.", "layers": [{"molecules_per_nm²": 3.43, "area_per_molecule_Å²": 29.1, "molecules_in_the_cell": 1, "k_points": "8×8", "energy_of_the_equation_per_molecule_eV": {"rev-vdW-DF2": 0.2, "r²SCAN+rVV10": -0.06, "optB88-vdW": -0.33, "BEEF-vdW": 0.31}, "energy_per_area_in_rev-vdW-DF2_eV_per_nm²": 0.7, "change_of_work_function_eV": {"rev-vdW-DF2": 0.95, "r²SCAN+rVV10": 1.09, "optB88-vdW": 1.0, "BEEF-vdW": 1.17}, "work_function_of_the_clean_slab_eV": {"rev-vdW-DF2": 5.47, "r²SCAN+rVV10": 5.28, "optB88-vdW": 5.49, "BEEF-vdW": 5.37}, "tilt_of_each_tail_degrees": [36], "thickness_Å": 13.2, "gauche_bonds_within_the_cell's_tails": 0, "each_molecule's_bonds_to_the_face_Å": ["O–Au 2.27, O–Au 2.30"], "packings_relaxed_with_the_potential": 63, "DFT's_other_packings_above_it_eV_per_molecule": [0.06]}, {"molecules_per_nm²": 2.75, "area_per_molecule_Å²": 36.4, "molecules_in_the_cell": 1, "k_points": "6×9", "energy_of_the_equation_per_molecule_eV": {"rev-vdW-DF2": 0.19, "r²SCAN+rVV10": -0.07, "optB88-vdW": -0.27, "BEEF-vdW": 0.37}, "energy_per_area_in_rev-vdW-DF2_eV_per_nm²": 0.5, "change_of_work_function_eV": {"rev-vdW-DF2": 0.56, "r²SCAN+rVV10": 0.66, "optB88-vdW": 0.61, "BEEF-vdW": 0.74}, "work_function_of_the_clean_slab_eV": {"rev-vdW-DF2": 5.47, "r²SCAN+rVV10": 5.28, "optB88-vdW": 5.49, "BEEF-vdW": 5.37}, "tilt_of_each_tail_degrees": [48], "thickness_Å": 11.7, "gauche_bonds_within_the_cell's_tails": 0, "each_molecule's_bonds_to_the_face_Å": ["O–Au 2.32, O–Au 2.33, O–Au 2.37"], "packings_relaxed_with_the_potential": 71, "DFT's_other_packings_above_it_eV_per_molecule": [0.09, 0.09]}, {"molecules_per_nm²": 2.29, "area_per_molecule_Å²": 43.7, "molecules_in_the_cell": 1, "k_points": "5×8", "energy_of_the_equation_per_molecule_eV": {"rev-vdW-DF2": 0.2, "r²SCAN+rVV10": -0.06, "optB88-vdW": -0.26, "BEEF-vdW": 0.38}, "energy_per_area_in_rev-vdW-DF2_eV_per_nm²": 0.4, "change_of_work_function_eV": {"rev-vdW-DF2": 0.38, "r²SCAN+rVV10": 0.46, "optB88-vdW": 0.41, "BEEF-vdW": 0.53}, "work_function_of_the_clean_slab_eV": {"rev-vdW-DF2": 5.48, "r²SCAN+rVV10": 5.29, "optB88-vdW": 5.5, "BEEF-vdW": 5.38}, "tilt_of_each_tail_degrees": [57], "thickness_Å": 10.1, "gauche_bonds_within_the_cell's_tails": 0, "each_molecule's_bonds_to_the_face_Å": ["O–Au 2.27, O–Au 2.33"], "packings_relaxed_with_the_potential": 79, "DFT's_other_packings_above_it_eV_per_molecule": [0.08, 0.09]}], "between_the_densities": {"molecules_per_nm²_with_the_lowest_energy_per_molecule": {"rev-vdW-DF2": 2.75, "r²SCAN+rVV10": 2.75, "optB88-vdW": 3.43, "BEEF-vdW": 3.43}, "one_density_is_within_0.05_eV_of_the_lowest_in_every_method": true, "energy_of_each_added_molecule_eV": {"from 2.29 to 2.75 per nm²": {"rev-vdW-DF2": 0.2, "r²SCAN+rVV10": -0.1, "optB88-vdW": -0.3, "BEEF-vdW": 0.3}, "from 2.75 to 3.43 per nm²": {"rev-vdW-DF2": 0.2, "r²SCAN+rVV10": 0.0, "optB88-vdW": -0.6, "BEEF-vdW": 0.1}}, "note": "An added molecule's energy is a small difference between two layers, which magnifies their errors several times."}, "structure_of_one_layer": {"molecules_per_nm²": 3.43, "cell_Å": [[5.799, 0.0, 0.0], [2.899, 5.022, 0.0], [0.0, 0.0, 42.0]], "atoms_Å": ["Au 4.35 4.18 1.00 held", "Au 5.80 3.35 3.37 held", "Au 7.25 2.54 5.74", "Au 2.94 1.79 8.18", "Au 2.90 1.67 1.00 held", "Au 4.35 0.84 3.37 held", "Au 5.81 0.04 5.71", "Au 4.34 4.29 8.08", "Au 7.25 4.18 1.00 held", "Au 2.90 3.35 3.37 held", "Au 4.35 2.51 5.79", "Au 5.77 1.82 8.19", "Au 5.80 1.67 1.00 held", "Au 1.45 0.84 3.37 held", "Au 2.89 0.03 5.71", "Au 7.26 4.34 8.07", "O 7.28 1.94 9.92", "C 7.22 0.94 10.93", "C 8.59 0.79 11.60", "C 8.49 -0.15 12.79", "F 8.09 -1.41 12.38", "F 7.54 0.32 13.66", "C 9.84 -0.31 13.57", "F 10.38 0.94 13.74", "F 10.69 -1.04 12.78", "C 9.73 -0.99 14.98", "F 8.91 -0.22 15.76", "F 9.15 -2.22 14.81", "C 11.08 -1.17 15.75", "F 11.91 -1.97 15.01", "F 11.65 0.06 15.90", "C 10.94 -1.82 17.18", "F 10.08 -1.05 17.92", "F 10.41 -3.07 17.04", "C 12.28 -1.95 17.98", "F 13.15 -2.73 17.27", "F 12.83 -0.70 18.13", "C 12.14 -2.57 19.41", "F 11.63 -3.83 19.31", "F 11.28 -1.81 20.16", "C 13.47 -2.68 20.23", "F 13.20 -3.27 21.41", "F 14.39 -3.43 19.57", "F 14.00 -1.46 20.47", "H 6.47 1.27 11.67", "H 6.90 -0.04 10.52", "H 8.95 1.77 11.95", "H 9.33 0.38 10.88"]}, "run_times": ["rev-vdW-DF2 relaxation of a molecule in VASP, with the learned potential PET-MAD-S choosing the steps, 2 runs (33 atoms): 599 to 876 s each on 32 vCPUs (AMD EPYC).", "single points of a molecule in VASP, in rev-vdW-DF2, optB88-vdW, BEEF-vdW (33 atoms): 692 s on 32 vCPUs (AMD EPYC).", "single points of a molecule in VASP, in r²SCAN+rVV10 (33 atoms): 335 s on 32 vCPUs (AMD EPYC).", "rev-vdW-DF2 relaxation of a molecule in VASP, with the learned potential PET-MAD-S choosing the steps (2 atoms): 160 s on 8 vCPUs (AMD EPYC).", "single points of a molecule in VASP, in rev-vdW-DF2, optB88-vdW, BEEF-vdW (2 atoms): 206 s on 8 vCPUs (AMD EPYC).", "single points of a molecule in VASP, in r²SCAN+rVV10 (2 atoms): 183 s on 8 vCPUs (AMD EPYC).", "search over packings with the learned potential PET-MAD-S and D3, 3 runs (48 to 56 atoms): 189 to 360 s each on 16 vCPUs (AMD EPYC).", "rev-vdW-DF2 relaxation in VASP, with the learned potential PET-MAD-S choosing the steps, 11 runs (16 to 48 atoms): 402 to 2,046 s each on 16 vCPUs (AMD EPYC, Intel Xeon).", "single points in VASP, in rev-vdW-DF2, optB88-vdW, BEEF-vdW, 5 runs (16 to 48 atoms): 1,363 to 3,214 s each on 16 vCPUs (AMD EPYC, Intel Xeon).", "single points in VASP, in r²SCAN+rVV10, 6 runs (16 to 56 atoms): 1,688 to 6,932 s each on 32 vCPUs (AMD EPYC, Intel Xeon).", "single points in VASP, in rev-vdW-DF2, with spin (48 atoms): 1,358 s on 16 vCPUs (AMD EPYC).", "rev-vdW-DF2 relaxation in VASP, with the learned potential PET-MAD-S choosing the steps, 6 runs (52 to 56 atoms): 742 to 2,378 s each on 32 vCPUs (AMD EPYC, Intel Xeon).", "single points in VASP, in rev-vdW-DF2, optB88-vdW, BEEF-vdW, 3 runs (52 to 56 atoms): 1,218 to 2,347 s each on 32 vCPUs (AMD EPYC).", "single points in VASP, in rev-vdW-DF2, with spin, 2 runs (52 to 56 atoms): 467 to 870 s each on 32 vCPUs (AMD EPYC, Intel Xeon)."]}